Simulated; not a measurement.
{"title": "A molecule breaks one of a surface atom's bonds (the etchant: HCl; the proton's relay: none; the surface: β-Si₃N₄(0001) with 6.0 NH₂ and 6.0 NH per nm²; the site: 1; the bond: to *NH (a back bond); the atom's end groups: (SH); the atom's bonds to the solid: 3)", "sort": "a molecule breaks one of a surface atom's bonds", "series": [{"series": "A molecule breaks one of a surface atom's bonds (the proton's relay: none; the surface: β-Si₃N₄(0001) with 6.0 NH₂ and 6.0 NH per nm²; the site: 1; the bond: to *NH (a back bond); the atom's end groups: (SH); the atom's bonds to the solid: 3)", "what_changes": "the etchant", "here": "HCl"}, {"series": "A molecule breaks one of a surface atom's bonds (the etchant: HCl; the proton's relay: none; the surface: β-Si₃N₄(0001) with 6.0 NH₂ and 6.0 NH per nm²; the site: 1; the bond: to *NH (a back bond); the atom's bonds to the solid: 3)", "what_changes": "the atom's end groups", "here": "(SH)"}, {"series": "A molecule breaks one of a surface atom's bonds (the etchant: HCl; the proton's relay: none; the atom's end groups: (SH); the atom's bonds to the solid: 3; the kind of bond: one to the solid)", "what_changes": "the surface and its site, and where an atom has unlike bonds the one that breaks", "here": "β-Si₃N₄(0001) with 6.0 NH₂ and 6.0 NH per nm²; site 1; (*N)₂(*NH)Si(SH); bond to *NH (a back bond)"}], "method": "The structures were to be converged with r²SCAN+rVV10 on a slab, in VASP 6.6.1, after any search for them with a learned potential.", "no_result": "The search with the potential found no path. Nor did the potential find a product that holds together.", "run_times": ["relaxations with the learned potential PET-MAD and D3(BJ) (158 atoms): 125 s on 8 vCPUs (AMD EPYC).", "r²SCAN+rVV10 relaxation in VASP, with the learned potential PET-MAD choosing the steps, 2 runs (158 atoms): 547 to 549 s each on 16 vCPUs (AMD EPYC).", "r²SCAN+rVV10 single point in VASP, after a rough start in RPBE, 3 runs (158 atoms): 227 to 659 s each on 32 vCPUs (AMD EPYC).", "search for the lowest product with the learned potential PET-MAD and D3(BJ), 2 runs (160 atoms): 580 to 585 s each on 16 vCPUs (AMD EPYC).", "search for the step's paths with the learned potential PET-MAD and D3(BJ) (160 atoms): 12,644 s on 16 vCPUs (AMD EPYC).", "starts for a second search with the learned potential PET-MAD and D3(BJ) (160 atoms): 488 s on 8 vCPUs (AMD EPYC).", "searches for saddles and their ends with a learned potential, and not DFT (160 atoms): 136 s on one shared H100.", "r²SCAN+rVV10 relaxation in VASP, with the learned potential PET-MAD choosing the steps (158 atoms): 365 s on 32 vCPUs (AMD EPYC).", "r²SCAN+rVV10 relaxation of a molecule in VASP, with the learned potential PET-MAD choosing the steps (2 atoms): 57 s on 8 vCPUs (AMD EPYC).", "r²SCAN+rVV10 single point of a molecule in VASP, after a rough start in RPBE (2 atoms): 91 s on 8 vCPUs (AMD EPYC)."]}